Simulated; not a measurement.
{"formula": "GePO3F", "space_group": "P2_1/c", "property": "effective masses", "method": {"name": "r²SCAN+rVV10 without spin–orbit coupling or phonons, as the bare bands' conductivity masses, averaged over each edge's carriers at 300 K", "program": "The DFT code and BoltzTraP2 26.3.1", "known_error": "In our tests against HSE06 with spin–orbit coupling, r²SCAN's mean masses were 8% off for the electrons of 12 semiconductors and 13% off for the holes of nine, which were mostly too light."}, "notes": ["A carrier's mass is the harmonic mean over directions.", "The distance to the next band is the least at one k-point, among the states within 0.1 eV of the edge.", "Coordinates of k are in the reciprocal axes of the conventional cell.", "The remaining notes are on the crystal's structure and ground state.", "The gap in r²SCAN+rVV10 is typically 20 to 30% too narrow, by our tests."], "values": {"electron_mass_mₑ": 0.83, "electron_masses_by_direction_mₑ": {"at 21° from [10−1]": 0.73, "along b": 0.84, "at 3° from [101]": 0.94}, "electron_mass_within_layers_mₑ": 0.82, "electron_density_of_states_mass_mₑ": 0.82, "effective_density_of_conduction_states_at_300_K_per_cm3": 1.9e+19, "conduction_bottom_at": "zone-boundary point k = (0.5, 0, 0)", "distance_to_the_next_conduction_band_eV": 0.4, "hole_mass_mₑ": 2.5, "hole_masses_by_direction_mₑ": {"at 4° from the normal to the ab plane": 1.8, "along b": 1.9, "at 4° from a": 8.0}, "hole_mass_within_layers_mₑ": 2.9, "hole_density_of_states_mass_mₑ": 2.7, "effective_density_of_valence_states_at_300_K_per_cm3": 1.1e+20, "valence_top_at": "zone-boundary point k = (0.5, 0, 0)", "distance_to_the_next_valence_band_eV": 0.07}, "structure": {"cell": {"a": 4.5, "b": 12.411, "c": 6.158, "beta": 100.85}, "sites": [["Ge", "4e", -0.0003, 0.133, 0.2981], ["P", "4e", 0.4044, 0.6485, 0.8403], ["O", "4e", 0.2135, 0.7317, 0.6985], ["O", "4e", 0.2344, 0.5812, 0.9838], ["O", "4e", 0.2976, 0.1944, 0.5375], ["F", "4e", 0.4883, 0.5675, 0.6695]], "relaxed_in": "r²SCAN+rVV10", "starting_structure": "a guess, made by putting other elements into another crystal's structure, and relaxing or resizing it with learned potentials"}, "ground_state": {"method": "r²SCAN+rVV10", "program": "dft", "energy_above_hull_meV_per_atom": 0, "magnetic_order": "none"}, "run_times": {"this_property": ["r²SCAN+rVV10 single point with band energies, 6 runs (24 atoms, 30 k-points): from 13 s (bands at 56 k-points) to 33 s (bands at 267 k-points) on 16 vCPUs (AMD EPYC), summing to 2.3 min.", "BoltzTraP2, band interpolation and Boltzmann transport (24 atoms, 6 bands, 682 irreducible k-points): 28 s on 4 vCPUs (AMD EPYC).", "Together these used 38 vCPU-minutes."]}}